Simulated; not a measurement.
{"series": "Adsorption of EtOH on bare oxides", "what_changes": "the oxide", "about": "These values are gathered from the members' own records, and the series may have further members that aren't given here. A pair of members is compared in the methods that have both. The methods disagree on it if two put it in opposite orders, each by more than any stated margin, and it's otherwise too close to tell if one is within that margin. Signs are counted likewise. A percentage is null where the mean size is within the margin. Agreement between methods doesn't show that they're right.", "quantities": [{"quantity": "adsorption energy, in eV", "methods_and_checks": ["Plane-wave PAW DFT, with one adsorbate in a periodic slab's cell. A learned potential proposed the poses, r²SCAN+rVV10 relaxed the best, and the other functionals took its lowest structure, which they relaxed again on metals and left as it was elsewhere, so another form may be lower in them. Each value is for the lowest structure found in which the adsorbate stays whole, counted from the clean slab and the free adsorbate, and is negative for binding. A member that reacted in every start, or in effect in its lowest structure, is missing. Reactions weren't searched for and no barrier was calculated, so a member with no remark on a lower product may be only metastable too. Members can also differ in their cell, as each one's coverage shows, and unlike surfaces in their slab's thickness and in how fully they're ended."], "members": [{"member": "bare MgO(100)", "note": "0.7 per nm²; O bonded to the surface's Mg at 2.18 Å, hydrogen-bonded", "r²SCAN+rVV10": -0.79, "rev-vdW-DF2": -0.66, "RPBE-D3": -0.74, "HSE06-D3": -0.84, "ωB97M-V": -0.74}, {"member": "bare α-Al₂O₃(0001)", "note": "0.7 per nm²; O bonded to the surface's Al at 1.90 Å", "r²SCAN+rVV10": -1.76, "rev-vdW-DF2": -1.59, "RPBE-D3": -1.53, "HSE06-D3": -1.76, "ωB97M-V": -1.76}, {"member": "bare α-quartz SiO₂(0001), closed by siloxane bridges", "note": "0.7 per nm²; no bond to the surface; its class is unchecked against measurements", "r²SCAN+rVV10": -0.31, "rev-vdW-DF2": -0.27, "RPBE-D3": -0.32, "HSE06-D3": -0.31, "ωB97M-V": -0.31}, {"member": "bare anatase TiO₂(101)", "note": "0.9 per nm²; O bonded to the surface's Ti at 2.21 Å", "r²SCAN+rVV10": -1.23, "rev-vdW-DF2": -1.06, "RPBE-D3": -1.02, "HSE06-D3": -1.18, "ωB97M-V": -1.23}, {"member": "bare NiO(100)", "note": "0.7 per nm²; O bonded to the surface's Ni at 2.10 Å, hydrogen-bonded; its class is unchecked against measurements", "r²SCAN+rVV10": -0.96, "rev-vdW-DF2": -0.81, "RPBE-D3": -0.77, "HSE06-D3": -0.83}, {"member": "bare Cu₂O(111)", "note": "0.8 per nm²; O bonded to the surface's Cu at 1.92 Å, hydrogen-bonded; counted from another form of the clean slab, 0.12 eV below its first in r²SCAN+rVV10", "r²SCAN+rVV10": -1.32, "rev-vdW-DF2": -1.15, "RPBE-D3": -1.24, "HSE06-D3": -1.39, "ωB97M-V": -1.52}, {"member": "bare wurtzite ZnO(10-10)", "note": "0.7 per nm²; O bonded to the surface's Zn at 2.02 Å, hydrogen-bonded", "r²SCAN+rVV10": -1.57, "rev-vdW-DF2": -1.37, "RPBE-D3": -1.46, "HSE06-D3": -1.49, "ωB97M-V": -1.53}, {"member": "bare β-Ga₂O₃(010)", "note": "0.7 per nm²; O bonded to the surface's Ga at 1.94 Å, hydrogen-bonded; counted from a metastable form of the clean slab", "r²SCAN+rVV10": -2.02, "rev-vdW-DF2": -1.76, "RPBE-D3": -1.59, "HSE06-D3": -1.92, "ωB97M-V": -1.96}, {"member": "bare bixbyite Y₂O₃(111)", "note": "0.5 per nm²; O bonded to the surface's Y at 2.44 Å, hydrogen-bonded; the search also met a lower product of a reaction, at -2.58 eV in r²SCAN+rVV10", "r²SCAN+rVV10": -1.32, "rev-vdW-DF2": -1.2, "RPBE-D3": -1.1, "HSE06-D3": -1.34, "ωB97M-V": -1.31}, {"member": "bare monoclinic ZrO₂(-111)", "note": "0.8 per nm²; O bonded to the surface's Zr at 2.25 Å, hydrogen-bonded", "r²SCAN+rVV10": -1.5, "rev-vdW-DF2": -1.34, "RPBE-D3": -1.19, "HSE06-D3": -1.5, "ωB97M-V": -1.51}, {"member": "bare α-MoO₃(010)", "note": "0.8 per nm²; no bond to the surface", "r²SCAN+rVV10": -0.41, "rev-vdW-DF2": -0.3, "RPBE-D3": -0.29, "HSE06-D3": -0.32, "ωB97M-V": -0.38}, {"member": "bare bixbyite In₂O₃(111)", "note": "0.6 per nm²; O bonded to the surface's In at 2.36 Å, hydrogen-bonded", "r²SCAN+rVV10": -1.24, "rev-vdW-DF2": -1.03, "RPBE-D3": -0.91, "HSE06-D3": -1.17, "ωB97M-V": -1.22}, {"member": "bare rutile SnO₂(110)", "note": "0.8 per nm²; O bonded to the surface's Sn at 2.13 Å, hydrogen-bonded", "r²SCAN+rVV10": -2.04, "rev-vdW-DF2": -1.76, "RPBE-D3": -1.52, "HSE06-D3": -1.96, "ωB97M-V": -2.06}, {"member": "bare monoclinic HfO₂(-111)", "note": "0.8 per nm²; O bonded to the surface's Hf at 2.21 Å, hydrogen-bonded", "r²SCAN+rVV10": -1.62, "rev-vdW-DF2": -1.42, "RPBE-D3": -1.26, "HSE06-D3": -1.58, "ωB97M-V": -1.61}, {"member": "bare monoclinic WO₃(001)", "note": "0.9 per nm²; O bonded to the surface's W at 2.25 Å, hydrogen-bonded", "r²SCAN+rVV10": -1.46, "rev-vdW-DF2": -1.25, "RPBE-D3": -0.97, "HSE06-D3": -1.21, "ωB97M-V": -1.43}], "agreement": {"margin": 0.05, "all methods": {"on_each_member's_sign": {"agree": 15, "disagree": 0}, "on_each_pair's_order": {"agree": 89, "disagree": 4, "too_close_to_tell": 12}}, "rev-vdW-DF2 against r²SCAN+rVV10": {"on_each_member's_sign": {"agree": 15, "disagree": 0}, "on_each_pair's_order": {"agree": 97, "disagree": 0, "too_close_to_tell": 8}, "mean_difference": 0.172, "mean_absolute_difference_as_percent_of_the_mean_size": 13.2, "mean_absolute_difference_in_changes_between_members_as_percent_of_their_mean_size": 11.6}, "RPBE-D3 against r²SCAN+rVV10": {"on_each_member's_sign": {"agree": 15, "disagree": 0}, "on_each_pair's_order": {"agree": 92, "disagree": 2, "too_close_to_tell": 11}, "mean_difference": 0.243, "mean_absolute_difference_as_percent_of_the_mean_size": 18.7, "mean_absolute_difference_in_changes_between_members_as_percent_of_their_mean_size": 32.3}, "HSE06-D3 against r²SCAN+rVV10": {"on_each_member's_sign": {"agree": 15, "disagree": 0}, "on_each_pair's_order": {"agree": 93, "disagree": 2, "too_close_to_tell": 10}, "mean_difference": 0.05, "mean_absolute_difference_as_percent_of_the_mean_size": 5.3, "mean_absolute_difference_in_changes_between_members_as_percent_of_their_mean_size": 15.2}, "ωB97M-V against r²SCAN+rVV10": {"on_each_member's_sign": {"agree": 14, "disagree": 0}, "on_each_pair's_order": {"agree": 82, "disagree": 1, "too_close_to_tell": 8}, "mean_difference": 0.00143, "mean_absolute_difference_as_percent_of_the_mean_size": 2.6, "mean_absolute_difference_in_changes_between_members_as_percent_of_their_mean_size": 9.3}}}]}